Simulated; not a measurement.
{"formula": "Ba4Ga2Te2S5", "space_group": "P4/mbm", "property": "orbital make-up of the electronic states", "method": {"name": "r²SCAN+rVV10, with Löwdin's projections of the states", "program": "our DFT code", "known_error": "In our tests on 61 crystals, our DFT code and VASP agreed within 0.05 eV on a centre and 1 point on a share nine times in ten, but another choice of orbitals often changes a share by 10 to 60% of itself, and typically moves a centre by 0.1 eV, or by 0.3 for an early metal's d and 0.7 for a metal's p."}, "notes": ["Our DFT code projects the states on free atoms' orbitals, made orthogonal by Löwdin's method, and our own script averages over energy, so counts and shares are approximate.", "A shell's centre is the mean energy of the middle 80% of its filled states, over all its element's atoms, and its marks are the means around their 10% and 90% points. Its count includes its share of the bonds, so a formally empty shell has one too.", "Energies are from the valence-band top, and states are counted down to −17 eV. A shell may have gaps between its marks, so its centre is a mean and needn't be a level. Weight in a distant band can pull a mark far out, and the centre too.", "The shares of the highest filled and the lowest empty state are means over any states that are degenerate with them. Those within 0.3 eV can differ, since a flatter band nearby can outweigh that state.", "The rest of the states lies in shells that aren't named, such as most elements' outer s, or in no orbital, as between the atoms. Most metals' empty p shells aren't projected on, so their neighbours' counts and shares take in part of that weight.", "The empty d shell of Ba is projected on for the shares, and not for the counts.", "The d shell of Ba is wide enough to take in part of the neighbours' states, so its weight in the filled states can be too high.", "These states are calculated without spin–orbit coupling, which would split Ba 5p and Te 5p.", "The remaining notes are on the crystal's structure and ground state.", "The gap in r²SCAN+rVV10 is typically 20 to 30% too narrow, by our tests.", "With spin–orbit coupling a gap in r²SCAN+rVV10 is usually too narrow, so it needn't be nearer the real one than the gap without."], "structure": {"cell": {"a": 8.311, "c": 10.62}, "sites": [["Ba", "4e", 0, 0, 0.2918], ["Ba", "4g", 0.1596, 0.6596, 0], ["Ga", "4f", 0, 0.5, 0.3371], ["Te", "4h", 0.1717, 0.6717, 0.5], ["S", "2a", 0, 0, 0], ["S", "8k", 0.35, 0.85, 0.2037]], "relaxed_in": "r²SCAN+rVV10", "starting_structure": "a guess, made by putting other elements into another crystal's structure, and relaxing or resizing it with learned potentials"}, "values": {"filled_shells": {"Ba 5p": {"electrons_per_atom": 6.0, "centre_eV": -12.28, "lower_mark_eV": -13.1, "upper_mark_eV": -11.2}, "Ga 4s": {"electrons_per_atom": 1.0, "centre_eV": -7.03, "lower_mark_eV": -12.6, "upper_mark_eV": -4.5}, "Ga 4p": {"electrons_per_atom": 1.9, "centre_eV": null, "lower_mark_eV": null, "upper_mark_eV": -1.7}, "Te 5s": {"electrons_per_atom": 1.7, "centre_eV": -10.17, "lower_mark_eV": -11.3, "upper_mark_eV": -6.4}, "Te 5p": {"electrons_per_atom": 4.6, "centre_eV": -1.66, "lower_mark_eV": -4.2, "upper_mark_eV": -0.4}, "S 3p": {"electrons_per_atom": 5.2, "centre_eV": -1.74, "lower_mark_eV": -3.9, "upper_mark_eV": -0.6}}, "shares_within_0.3_eV_of_the_valence_band_top_percent": {"Te 5p": 51, "S 3p": 41, "Ba 5d": 3, "Ga 4p": 2, "Te 5s": 1, "the rest": 2}, "shares_within_0.3_eV_of_the_conduction_band_bottom_percent": {"Ga 4s": 35, "Te 5p": 22, "Ba 5d": 18, "S 3p": 11, "Ga 4p": 6, "the rest": 9}, "shares_of_the_highest_filled_state_percent": {"Te 5p": 52, "S 3p": 42, "Ba 5d": 2, "Ga 4p": 1, "the rest": 2}, "shares_of_the_lowest_empty_state_percent": {"Ga 4s": 41, "Te 5p": 21, "Ba 5d": 16, "S 3p": 9, "Ga 4p": 4, "the rest": 10}}, "ground_state": {"method": "r²SCAN+rVV10", "program": "our DFT code", "energy_above_hull_meV_per_atom": 0, "magnetic_order": "none"}, "notes_on_the_results": {"notes": ["Part of Ga 4p lies far down, among the s bands, which pull its lower mark down to −12.1 eV, and can pull its centre too, which comes out at −5.38 eV, so neither is given as a value.", "The highest energy at which Ba 5p holds most of the states is −11.68 eV, with no empty range between that and the next filled states."]}, "run_times": {"this_property": ["Our DFT code, r²SCAN+rVV10 single point with density of states, 2 runs (26 atoms, 3×3×3 k-mesh, 294-point k-mesh for the density of states): 46 to 48 s each on 16 vCPUs (AMD EPYC).", "Of these, the runs added for the analysis of the shells (methods run: r²SCAN+rVV10) used 12 vCPU-minutes.", "Of these, the runs added for the analysis of the band edges (methods run: r²SCAN+rVV10) used 13 vCPU-minutes.", "A calculation may also rest on runs that weren't added for it."]}}